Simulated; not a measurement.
{"material": "P-3m1 SiTe₂(10-10) on P4mm PbTiO₃(100)", "family": "metals on semiconductors and insulators", "design": {"substrate": "PbTiO3", "film": "SiTe2", "fit": 1}, "method": "One abrupt interface between two stoichiometric slabs in vacuum, at 0 K, with the film strained to the substrate. Indices are on the axes of each space group's standard setting. Each crystal was relaxed beforehand in r²SCAN+rVV10 in VASP. The learned potential PET-MAD ranked its faces and endings, and with D3 chose the arrangement, and but for magnetic metals and some other magnets set the film's thinning and inner displacements and each slab's far face, which DFT holds as they are. r²SCAN+rVV10 in our DFT code (PAW, 480 eV, dipole correction) relaxed up to 6 Å on each side of the interface, and the same atoms of each slab alone, for up to three pairs of endings. The values are those of the pair with the highest work of separation less the cost of its two cuts, which is the potential's less what the bare slabs gain in DFT. Band edges are those of the unstrained bulk crystals in HSE06, plus any spin–orbit shift from r²SCAN in VASP, lined up by the atoms' potentials in each slab's middle, and followed to the interface along any field there.", "check_against_measurements": {"summary": "The barriers were compared with published measurements on 249 pairs, whatever face was measured and with a pair's two barriers related by its measured gap, and were 0.45 eV off for electrons and 0.53 for holes (root mean square), with the largest misses on wide gaps. Their differences between two substrates under one metal beat predicting none, though for electrons only narrowly without the gaps of over 5 eV, but those between two metals on one substrate didn't: they were 0.44 eV off against 0.38, though 70% of those measured at 0.2 eV or more had the right sign. The works were compared with those of 62 pairs, mostly from liquid drops on ceramics or glass and then raised by 28% (the median by which the solid metals' calculated surface energies exceed their liquids' measured surface tensions), and were 0.76 J/m² too high on average, most of all on nitrides, SiC and diamond, and their differences were worse than predicting none (1.04 against 0.54 J/m²). The dipole is unchecked. Where two metals' barriers were calculated to differ by 0.65 eV or more, the measured difference was typically a third of that, so a ranking of metals is the calculation's, and may not hold in real contacts. The 25 electron barriers that were calculated at 0.6 eV or less, with 1.5 eV or more for holes, were 0.5 eV too low on average. About a fifth of the library was added after this comparison: most of its magnets, ordered alloys and semimetals, every crystal of over 24 atoms, and those with Pr, Nd or a noble gas. Eleven electron barriers with those metals, seven of them Cr's, were then 0.77 eV off, or 0.43 without Cr on BN, which was 2.2 eV too low. Three more were stopped unfinished.", "properties": {"electron barrier": {"bar": "missed, with an error in a change of substrate of 0.63 eV, against a bar of 0.40 and 1.31 for predicting no change", "least_change_taken_as_resolved": "0.65 eV"}, "hole barrier": {"bar": "missed, with an error in a change of substrate of 0.80 eV, against a bar of 0.40 and 1.71 for predicting no change", "least_change_taken_as_resolved": "0.8 eV"}}, "failed": {"a barrier's change between two metals on one substrate": "an error of 0.44 eV, against a bar of 0.40 and 0.38 for predicting no change", "work of separation": "an error in a change of 1.04 J/m², against a bar of 0.45 and 0.54 for predicting no change"}}, "known_limit": "Against measurements of liquid metals on crystals with a gap, this method's works of separation did worse than predicting no change. They are those of ideal, clean faces, and can be many times the measured ones, above all on diamond, SiC and nitrides.", "warnings": ["Nothing tests how far the two crystals would react in time, or whether this interface could be grown. Other faces, endings or oxygen contents can give very different values."], "caution": "Some of these results are doubtful; see the notes after them.", "substrate": {"formula": "PbTiO3", "space_group": "P4mm", "lattice_lengths_A": [3.895, 3.895, 4.133], "face": "(100)", "cells_in_the_ending": 1, "outer_planes_before_relaxing": "TiO₂, PbO at 1.9 Å", "on_the_relaxed_bare_face": "each element's outermost atom lies at a depth of 0.0 Å for O, 0.2 Å for Ti and 1.7 Å for Pb", "hse06_gap_eV": 2.86, "r2scan_rvv10_gap_without_spin_orbit_coupling_eV": 2.0, "spin_orbit_coupling_included": true, "bare_ionisation_energy_eV": 6.14, "bare_electron_affinity_eV": 3.28}, "film": {"formula": "SiTe2", "space_group": "P-3m1", "lattice_lengths_A": [3.786, 3.786, 6.783], "face": "(10-10)", "cells_in_the_ending": 1, "outer_planes_before_relaxing": "Te, Si at 1.1 Å, Te at 2.2 Å", "on_the_relaxed_bare_face": "each element's outermost atom lies at a depth of 0.0 Å for Te and 1.5 Å for Si", "note": "The lattice lengths are the unstrained crystal's, and the bare levels the strained film's.", "bare_work_function_eV": 4.74}, "fit": "3 cells of SiTe₂(10-10) on 5 of PbTiO₃(100), with [1-210] along [010], in 80.5 Å² and 161 atoms; the film is strained by +2.9% and +1.6% in the plane and −2.0% along its normal", "values": {"electron_barrier_eV": 1.96, "hole_barrier_eV": 0.9, "work_of_separation_J_per_m2": 0.33, "shortest_distance_across_A": 2.87, "interface_dipole_eV": -0.51}, "standard_errors": {}, "definitions": {"electron_barrier_eV": "The substrate's conduction edge less the Fermi level.", "hole_barrier_eV": "The Fermi level less the substrate's valence edge.", "work_of_separation_J_per_m2": "The energy to part the interface into two relaxed slabs, with the film still strained.", "shortest_distance_across_A": "The shortest distance between an atom of the substrate and one of the film.", "interface_dipole_eV": "How far joining raises the film's levels against the substrate's, from where a common vacuum level puts them."}, "search": ["the learned potential PET-MAD, with D3's dispersion, relaxed 32 placings of 2 pairs of endings, and has a work of separation of 0.32 J/m² for this one", "PbTiO₃ ends, before relaxing and in one cell of its face, in TiO₂, PbO at 1.9 Å", "SiTe₂ ends, before relaxing and in one cell of its face, in Te, Si at 1.1 Å, Te at 2.2 Å"], "other_endings": ["in the same DFT with PbTiO₃ ending in PbO, TiO₂ at 1.9 Å, which ranks 0.15 J/m² behind: electron barrier 2.48 eV, hole barrier 0.37 eV, dipole −0.02 eV and work of separation 0.19 J/m², with a bare ionisation energy of 5.14 eV for PbTiO₃ and Te–O nearest across (its joined cell's furthest atom, of Te, moved 2.16 Å; less sure, for charge in r²SCAN's own bands, a rearranged joined cell, a rearranged bare slab and a slab that may have changed form)"], "bonding": "shortest distance across 2.87 Å (Te–O, the film's atom first); contacts within 1.17 times their covalent radii and 0.7 Å of both atoms' shortest: Te–Ti 3.7 per nm² at 3.03–3.28 Å", "structure": {"cell_A": [[3.895, 0.0, 0.0], [0.0, 20.665, 0.0], [0.0, 0.0, 46.08]], "symbols": "Pb O Ti O O Pb O Ti O O Pb O Ti O O Pb O Ti O O Pb O Ti O O Pb O Ti O O Pb O Ti O O Pb O Ti O O Pb O Ti O O Pb O Ti O O Pb O Ti O O Pb O Ti O O Pb O Ti O O Pb O Ti O O Pb O Ti O O Pb O Ti O O Pb O Ti O O Pb O Ti O O Pb O Ti O O Pb O Ti O O Pb O Ti O O Pb O Ti O O Pb O Ti O O Pb O Ti O O Pb O Ti O O Te Si Te Te Si Te Te Si Te Te Si Te Te Si Te Te Si Te Te Si Te Te Si Te Te Si Te Te Si Te Te Si Te Te Si Te", "substrate_atoms": 125, "positions_from_the_learned_potential_A": [[0.01, 20.49, 6.69], [1.95, 2.58, 6.68], [1.95, 2.21, 8.52], [1.94, 0.44, 8.54], [3.89, 2.58, 8.56], [0.01, 20.65, 10.55], [1.94, 2.56, 10.53], [1.95, 2.23, 12.46], [1.95, 0.44, 12.46], [0.0, 2.54, 12.46], [0.0, 0.02, 14.41], [1.95, 2.54, 14.41], [1.95, 2.23, 16.36], [1.95, 0.44, 16.36], [0.0, 2.54, 16.36], [0.0, 0.02, 18.31], [1.95, 2.54, 18.31], [1.94, 2.26, 20.26], [1.95, 0.48, 20.23], [0.0, 2.53, 20.23], [3.89, 0.1, 22.18], [1.95, 2.43, 22.24], [1.96, 2.11, 24.1], [1.96, 0.37, 24.19], [0.01, 2.46, 24.19], [0.01, 3.96, 6.69], [1.95, 6.71, 6.68], [1.95, 6.35, 8.52], [1.94, 4.57, 8.54], [3.89, 6.71, 8.56], [0.01, 4.12, 10.55], [1.94, 6.69, 10.53], [1.95, 6.36, 12.46], [1.95, 4.58, 12.46], [0.0, 6.68, 12.46], [0.0, 4.15, 14.41], [1.95, 6.68, 14.41], [1.95, 6.36, 16.36], [1.95, 4.58, 16.36], [0.0, 6.68, 16.36], [0.0, 4.15, 18.31], [1.95, 6.68, 18.31], [1.95, 6.32, 20.2], [1.95, 4.57, 20.23], [0.0, 6.69, 20.22], [0.01, 4.18, 22.51], [1.95, 6.69, 22.14], [1.96, 6.45, 23.96], [1.95, 4.66, 24.03], [3.89, 6.63, 24.12], [0.01, 8.09, 6.69], [1.95, 10.85, 6.68], [1.95, 10.48, 8.52], [1.94, 8.7, 8.54], [3.89, 10.84, 8.56], [0.01, 8.25, 10.55], [1.94, 10.82, 10.53], [1.95, 10.5, 12.46], [1.95, 8.71, 12.46], [0.0, 10.81, 12.46], [0.0, 8.28, 14.41], [1.95, 10.81, 14.41], [1.95, 10.5, 16.36], [1.95, 8.71, 16.36], [0.0, 10.81, 16.36], [0.0, 8.28, 18.31], [1.95, 10.81, 18.31], [1.94, 10.54, 20.26], [1.95, 8.75, 20.26], [0.0, 10.81, 20.26], [0.0, 8.35, 22.15], [1.95, 10.75, 22.25], [1.94, 10.36, 24.1], [1.94, 8.61, 24.11], [0.01, 10.7, 24.21], [0.01, 12.23, 6.69], [1.95, 14.98, 6.68], [1.95, 14.61, 8.52], [1.94, 12.84, 8.54], [3.89, 14.98, 8.56], [0.01, 12.38, 10.55], [1.94, 14.96, 10.53], [1.95, 14.63, 12.46], [1.95, 12.84, 12.46], [0.0, 14.94, 12.46], [0.0, 12.41, 14.41], [1.95, 14.94, 14.41], [1.95, 14.63, 16.36], [1.95, 12.84, 16.36], [0.0, 14.94, 16.36], [0.0, 12.41, 18.31], [1.95, 14.94, 18.31], [1.96, 14.59, 20.25], [1.95, 12.83, 20.24], [3.89, 14.93, 20.21], [3.89, 12.44, 22.5], [1.94, 14.87, 22.2], [1.94, 14.66, 24.06], [1.94, 12.91, 24.16], [3.89, 14.95, 24.18], [0.01, 16.36, 6.69], [1.95, 19.11, 6.68], [1.95, 18.75, 8.52], [1.94, 16.97, 8.54], [3.89, 19.11, 8.56], [0.01, 16.52, 10.55], [1.94, 19.09, 10.53], [1.95, 18.76, 12.46], [1.95, 16.98, 12.46], [0.0, 19.07, 12.46], [0.0, 16.55, 14.41], [1.95, 19.07, 14.41], [1.95, 18.76, 16.36], [1.95, 16.98, 16.36], [0.0, 19.07, 16.36], [0.0, 16.55, 18.31], [1.95, 19.07, 18.31], [1.94, 18.75, 20.21], [1.94, 17.0, 20.24], [0.0, 19.1, 20.23], [3.89, 16.61, 22.35], [1.95, 19.16, 22.15], [1.92, 18.85, 23.97], [1.95, 17.05, 23.91], [0.01, 19.03, 24.14], [2.49, 14.37, 39.4], [0.55, 15.0, 37.89], [3.69, 10.32, 36.91], [1.15, 13.84, 35.71], [3.26, 15.63, 34.7], [1.25, 10.32, 33.63], [3.2, 13.92, 32.54], [1.22, 15.52, 31.51], [3.33, 10.51, 30.6], [0.74, 13.79, 29.39], [3.86, 15.91, 28.34], [2.08, 10.73, 27.07], [2.49, 7.48, 39.4], [0.55, 8.12, 37.89], [3.69, 3.43, 36.91], [1.15, 6.95, 35.71], [3.26, 8.74, 34.7], [1.25, 3.43, 33.63], [3.2, 7.04, 32.54], [1.19, 8.61, 31.5], [3.46, 3.6, 30.45], [0.84, 7.33, 29.05], [0.13, 9.63, 28.34], [2.07, 3.28, 26.87], [2.49, 0.59, 39.4], [0.55, 1.23, 37.89], [3.69, 17.2, 36.91], [1.15, 0.06, 35.71], [3.26, 1.86, 34.7], [1.25, 17.2, 33.63], [3.2, 0.15, 32.54], [1.19, 1.71, 31.5], [3.32, 17.28, 30.38], [0.85, 0.2, 29.19], [0.12, 2.42, 28.3], [1.93, 16.43, 26.75]], "relaxed_positions_A": [[0.01, 20.49, 6.69], [1.95, 2.58, 6.68], [1.95, 2.21, 8.52], [1.94, 0.44, 8.54], [3.89, 2.58, 8.56], [0.01, 20.65, 10.55], [1.94, 2.56, 10.53], [1.95, 2.23, 12.46], [1.95, 0.44, 12.46], [0.0, 2.54, 12.46], [0.0, 0.02, 14.41], [1.95, 2.54, 14.41], [1.95, 2.23, 16.36], [1.95, 0.44, 16.36], [0.0, 2.54, 16.36], [0.0, 0.02, 18.31], [1.95, 2.54, 18.31], [1.95, 2.27, 20.24], [1.95, 0.48, 20.24], [-0.0, 2.53, 20.25], [3.88, 0.12, 22.17], [1.95, 2.46, 22.25], [1.94, 2.14, 24.08], [1.95, 0.4, 24.18], [0.0, 2.5, 24.22], [0.01, 3.96, 6.69], [1.95, 6.71, 6.68], [1.95, 6.35, 8.52], [1.94, 4.57, 8.54], [3.89, 6.71, 8.56], [0.01, 4.12, 10.55], [1.94, 6.69, 10.53], [1.95, 6.36, 12.46], [1.95, 4.58, 12.46], [0.0, 6.68, 12.46], [0.0, 4.15, 14.41], [1.95, 6.68, 14.41], [1.95, 6.36, 16.36], [1.95, 4.58, 16.36], [0.0, 6.68, 16.36], [0.0, 4.15, 18.31], [1.95, 6.68, 18.31], [1.95, 6.33, 20.21], [1.95, 4.57, 20.24], [-0.0, 6.68, 20.24], [-0.0, 4.2, 22.49], [1.94, 6.67, 22.17], [1.95, 6.46, 23.99], [1.94, 4.67, 24.07], [3.89, 6.66, 24.17], [0.01, 8.09, 6.69], [1.95, 10.85, 6.68], [1.95, 10.48, 8.52], [1.94, 8.7, 8.54], [3.89, 10.84, 8.56], [0.01, 8.25, 10.55], [1.94, 10.82, 10.53], [1.95, 10.5, 12.46], [1.95, 8.71, 12.46], [0.0, 10.81, 12.46], [0.0, 8.28, 14.41], [1.95, 10.81, 14.41], [1.95, 10.5, 16.36], [1.95, 8.71, 16.36], [0.0, 10.81, 16.36], [0.0, 8.28, 18.31], [1.95, 10.81, 18.31], [1.95, 10.52, 20.23], [1.95, 8.74, 20.26], [-0.0, 10.8, 20.26], [-0.01, 8.35, 22.21], [1.95, 10.78, 22.22], [1.93, 10.42, 24.05], [1.94, 8.67, 24.08], [-0.0, 10.73, 24.19], [0.01, 12.23, 6.69], [1.95, 14.98, 6.68], [1.95, 14.61, 8.52], [1.94, 12.84, 8.54], [3.89, 14.98, 8.56], [0.01, 12.38, 10.55], [1.94, 14.96, 10.53], [1.95, 14.63, 12.46], [1.95, 12.84, 12.46], [0.0, 14.94, 12.46], [0.0, 12.41, 14.41], [1.95, 14.94, 14.41], [1.95, 14.63, 16.36], [1.95, 12.84, 16.36], [0.0, 14.94, 16.36], [0.0, 12.41, 18.31], [1.95, 14.94, 18.31], [1.94, 14.61, 20.24], [1.95, 12.84, 20.24], [3.89, 14.92, 20.23], [3.89, 12.45, 22.39], [1.94, 14.86, 22.23], [1.94, 14.61, 24.06], [1.94, 12.86, 24.16], [3.89, 14.94, 24.22], [0.01, 16.36, 6.69], [1.95, 19.11, 6.68], [1.95, 18.75, 8.52], [1.94, 16.97, 8.54], [3.89, 19.11, 8.56], [0.01, 16.52, 10.55], [1.94, 19.09, 10.53], [1.95, 18.76, 12.46], [1.95, 16.98, 12.46], [0.0, 19.07, 12.46], [0.0, 16.55, 14.41], [1.95, 19.07, 14.41], [1.95, 18.76, 16.36], [1.95, 16.98, 16.36], [0.0, 19.07, 16.36], [0.0, 16.55, 18.31], [1.95, 19.07, 18.31], [1.94, 18.75, 20.21], [1.94, 16.99, 20.26], [-0.0, 19.1, 20.25], [3.88, 16.62, 22.4], [1.95, 19.15, 22.16], [1.92, 18.88, 23.97], [1.94, 17.07, 23.95], [0.0, 19.05, 24.15], [2.61, 14.4, 39.4], [0.67, 15.04, 37.89], [3.81, 10.35, 36.91], [1.27, 13.88, 35.71], [3.38, 15.67, 34.7], [1.37, 10.35, 33.63], [3.32, 13.96, 32.54], [1.39, 15.54, 31.49], [3.36, 10.49, 30.62], [0.82, 13.83, 29.38], [3.94, 15.94, 28.31], [2.06, 10.72, 27.07], [2.61, 7.52, 39.4], [0.67, 8.15, 37.89], [3.81, 3.46, 36.91], [1.27, 6.99, 35.71], [3.38, 8.78, 34.7], [1.37, 3.46, 33.63], [3.32, 7.07, 32.54], [1.36, 8.66, 31.46], [3.42, 3.57, 30.51], [0.81, 7.35, 29.07], [0.12, 9.63, 28.32], [2.06, 3.34, 26.88], [2.61, 0.63, 39.4], [0.67, 1.26, 37.89], [3.81, 17.24, 36.91], [1.27, 0.1, 35.71], [3.38, 1.89, 34.7], [1.37, 17.24, 33.63], [3.32, 0.18, 32.54], [1.37, 1.77, 31.47], [3.4, 17.26, 30.41], [0.83, 0.27, 29.21], [0.11, 2.47, 28.3], [2.0, 16.48, 26.75]], "largest_force_eV_per_A": 0.046}, "notes_on_the_results": {"warnings": ["Alone, the slab of SiTe₂ has rearranged, moving an atom of Te by 2.1 Å. Its bare levels are that slab's, and the work is measured against it."]}, "run_times": ["structure search with the learned potential PET-MAD and D3 (161 atoms): 402 s on 16 vCPUs (AMD EPYC).", "r²SCAN+rVV10 potentials and edges of a bulk crystal in our DFT code (5 atoms): 4 s on 16 vCPUs (AMD EPYC).", "HSE06 band edges of a bulk crystal in our DFT code (5 atoms): 10 s on 16 vCPUs (AMD EPYC).", "r²SCAN+rVV10 relaxation of a slab in our DFT code, 5 runs (36 to 161 atoms): 169 to 2,284 s each on 16 vCPUs (Intel Xeon).", "r²SCAN+rVV10 single point of a slab in our DFT code, 5 runs (36 to 161 atoms): 45 to 669 s each on 16 vCPUs (Intel Xeon)."]}